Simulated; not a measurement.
{"formula": "La4C7", "space_group": "P2_1/c", "property": "orbital make-up of the electronic states", "method": {"name": "r²SCAN, with Löwdin's projections of the states", "program": "our DFT code", "known_error": "In our tests on 61 crystals, our DFT code and VASP agreed within 0.05 eV on a centre and 1 point on a share nine times in ten, but another choice of orbitals often changes a share by 10 to 60% of itself, and typically moves a centre by 0.1 eV, or by 0.3 for an early metal's d and 0.7 for a metal's p."}, "notes": ["Our DFT code projects the states on free atoms' orbitals, made orthogonal by Löwdin's method, and our own script averages over energy, so counts and shares are approximate.", "A shell's centre is the mean energy of the middle 80% of its filled states, over all its element's atoms, and its marks are the means around their 10% and 90% points. Its count includes its share of the bonds, so a formally empty shell has one too.", "Energies are from the valence-band top, and states are counted down to −12 eV, or −17 for La 5d and C 2p. A shell may have gaps between its marks, so its centre is a mean and needn't be a level. Weight in a distant band can pull a mark far out, and the centre too.", "The shares of the highest filled and the lowest empty state are means over any states that are degenerate with them. Those within 0.3 eV can differ, since a flatter band nearby can outweigh that state.", "The rest of the states lies in shells that aren't named, such as most elements' outer s, or in no orbital, as between the atoms. Most metals' empty p shells aren't projected on, so their neighbours' counts and shares take in part of that weight.", "The d shell of La is wide enough to take in part of the neighbours' states, so its weight in the filled states can be too high.", "The f shell of La is empty in the free atom, so its count is mixed in from other states, and its weight in the filled states depends much on the projection.", "r²SCAN puts the empty f levels of La too low, so their share of the lowest empty states can be too high."], "structure": {"cell": {"a": 4.014, "b": 13.63, "c": 14.331, "beta": 99.06}, "sites": [["La", "4e", 0.1223, 0.197, 0.2856], ["La", "4e", 0.1121, 0.0392, 0.8785], ["La", "4e", 0.2823, 0.0189, 0.6118], ["La", "4e", 0.2768, 0.741, 0.9875], ["C", "4e", 0.1571, 0.1242, 0.4524], ["C", "4e", 0.1756, 0.634, 0.8141], ["C", "4e", 0.2355, 0.1083, 0.0511], ["C", "4e", 0.3154, 0.6519, 0.7387], ["C", "4e", 0.3855, 0.6727, 0.6529], ["C", "4e", 0.4091, 0.1023, 0.1371], ["C", "4e", 0.421, 0.5848, 0.2772]], "relaxed_in": "r²SCAN", "starting_structure": "a guess, made by putting other elements into another crystal's structure, and relaxing or resizing it with learned potentials"}, "values": {"filled_shells": {"La 5d": {"electrons_per_atom": 1.7, "centre_eV": -2.61, "lower_mark_eV": -8.8, "upper_mark_eV": -0.4}, "La 4f": {"electrons_per_atom": 0.2, "centre_eV": -1.5, "lower_mark_eV": -4.9, "upper_mark_eV": -0.2}, "C 2p": {"electrons_per_atom": 3.2, "centre_eV": -3.79, "lower_mark_eV": -11.5, "upper_mark_eV": -0.5}}, "shares_within_0.3_eV_of_the_valence_band_top_percent": {"C 2p": 63, "La 5d": 24, "La 4f": 6, "the rest": 7}, "shares_within_0.3_eV_of_the_conduction_band_bottom_percent": {"La 5d": 70, "C 2p": 18, "La 4f": 8, "the rest": 4}, "shares_of_the_highest_filled_state_percent": {"C 2p": 68, "La 5d": 19, "La 4f": 4, "the rest": 9}, "shares_of_the_lowest_empty_state_percent": {"La 5d": 68, "C 2p": 22, "La 4f": 7, "the rest": 3}}, "ground_state": {"method": "r²SCAN", "program": "our DFT code", "energy_above_hull_meV_per_atom": 0, "magnetic_order": "none"}, "notes_on_the_results": {"notes": ["The remaining notes are on the crystal's structure and ground state.", "An estimate puts this formula's other structure higher. It rests on a stored DFT result in our DFT code's r²SCAN+rVV10, shifted by a fit to the scale of our DFT code's r²SCAN. Only the shift depends on a structure that a learned potential relaxed.", "At its size, the gap in r²SCAN is typically 20 to 40% too narrow, by our tests, and can be under half the real one."]}, "run_times": {"this_property": ["Our DFT code, r²SCAN single point with density of states (44 atoms, 72 k-points, 224-point k-mesh for the density of states): 3.2 min on 16 vCPUs (AMD EPYC)."]}}